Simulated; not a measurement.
{"formula": "Ca2Bi2O7", "space_group": "Imma", "property": "surface energy and band edges", "of": {"face": "(1 1 0)", "terminations": ["O, with O at 0.53 Å and O at 1.07 Å beneath it as cut", "2 O, with Ca2Bi2 at 0.61 Å beneath it as cut"]}, "method": {"name": "r²SCAN on a slab", "program": "dft"}, "notes": ["The cut breaks 14.0 Ca–O (2.51 to 2.88 Å) and 6.0 Bi–O (2.07 to 2.13 Å) bonds per nm², for the two new faces together.", "The slab's two sides differ, so its energy and stress are their means, and any pair of numbers is in the order of the terminations.", "The slab is bare and stoichiometric. A learned potential (PET-OMat) chose its cut.", "The values leave out spin–orbit coupling."], "caution": "Some of these results are doubtful; see the notes after them.", "values": {"mean_surface_energy_J_per_m2": null, "ionisation_energy_eV": null, "electron_affinity_eV": null}, "structure": {"cell": {"a": 7.655, "b": 10.629, "c": 7.642}, "sites": [["Ca", "4a", 0, 0, 0], ["Ca", "4c", 0.25, 0.25, 0.25], ["Bi", "4b", 0, 0, 0.5], ["Bi", "4d", 0.25, 0.25, 0.75], ["O", "4e", 0, 0.25, 0.8531], ["O", "8h", 0, 0.0971, 0.2641], ["O", "16j", 0.2177, 0.1182, 0.5525]], "relaxed_in": "r²SCAN", "starting_structure": "a guess, made by putting other elements into another crystal's structure, and relaxing or resizing it with learned potentials", "slab": {"atoms": 66, "thickness_A": 18.6, "surface_cell": {"a": 7.58, "b": 7.58, "gamma": 60.5}}}, "ground_state": {"method": "r²SCAN", "program": "dft", "energy_above_hull_meV_per_atom": 0, "magnetic_order": "none"}, "notes_on_the_results": {"notes": ["As cut, the slab seems to have an electric field inside, from a polar cut or from charge that passes between its sides, and it wasn't relaxed. Another termination of this face needn't have one. Such a field tilts a slab's levels, and makes its energy depend on its thickness. So its figures are unreliable, and none is given as a value.", "The remaining notes are on the crystal's structure and ground state.", "At its size, the gap in r²SCAN is typically 20 to 40% too narrow, by our tests, and can be under half the real one."], "on_the_method": {"known_error": "None applies, since it gives no value."}}, "run_times": {"this_property": ["The learned potential PET-OMat, first guess at the structure, which DFT may not use (22 atoms): 13 s on 4 vCPUs (AMD EPYC).", "The learned potential PET-OMat, screening and relaxations of candidate slabs, 4 runs (at most 128 atoms): from 1.7 min (1 face) to 13 min (12 faces) on 16 vCPUs, summing to 27 min.", "r²SCAN single point, 28 runs: from 15 s (44 atoms, 24 k-points) to 19 min (132 atoms, 40 k-points, cell with vacuum) on 16 vCPUs (AMD EPYC), summing to 1.8 h.", "r²SCAN single point, 4 runs: from 19 s (22 atoms, 42 k-points) to 77 s (44 atoms, 9 k-points, cell with vacuum) on 4 vCPUs (AMD EPYC), summing to 2.3 min.", "r²SCAN relaxation in a fixed cell, 6 runs (cell with vacuum): from 48 s (44 atoms, 9 k-points, 6 steps) to 9.1 min (110 atoms, 20 k-points, 9 steps) on 16 vCPUs (AMD EPYC), summing to 21 min.", "r²SCAN single point with band energies, 2 runs (bands at 17 k-points, cell with vacuum): 6.8 min (132 atoms, 12 k-points) and 10 min (110 atoms, 40 k-points) on 16 vCPUs (AMD EPYC).", "r²SCAN single point with band energies, 2 runs (22 atoms, bands at 1 k-point): 16 s (3×3×3 k-mesh) and 20 s (48 k-points) on 4 vCPUs (AMD EPYC).", "HSE06 single point with band energies (22 atoms, 48 k-points, bands at 1 k-point): 38 s on 16 vCPUs (AMD EPYC).", "HSE06 single point (88 atoms, 6 k-points, cell with vacuum): 57 min on 32 vCPUs (AMD EPYC).", "HSE06 single point (66 atoms, 6 k-points, cell with vacuum): 50 min on 16 vCPUs (AMD EPYC).", "Together these used 91 vCPU-hours.", "These runs were for 8 cuts of its faces together."]}}